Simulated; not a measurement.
{"series": "Selective deposition: each precursor on a layer of SiMe₃(NMe₂) [(dimethylamino)trimethylsilane] on bare NiSi(010), in the setting Pnma, whose b is the shortest axis", "what_changes": "the precursor", "about": "These values are gathered from the members' own records, and the series may have further members that aren't given here. A pair of members is compared in the methods that have both. The methods disagree on it if two put it in opposite orders, each by more than any stated margin, and it's otherwise too close to tell if one is within that margin. Signs are counted likewise. A percentage is null where the mean size is within the margin. Agreement between methods doesn't show that they're right.", "quantities": [{"quantity": "the energy of the fastest reaction's top on the full layer, from the reactants, in eV", "methods_and_checks": ["Plane-wave PAW DFT on slabs in the DFT code. Learned potentials proposed the structures, r²SCAN+rVV10 converged them, and any other method is a single point on those. Energies have no zero-point terms. Each member has the fastest of its searched reactions, by transition-state theory at 250 °C and 10 Pa, so the sort can change along the series. A product can fall back until its by-product leaves, or until a further step uses it up, which is assumed to take a second. An H atom that splits off an arriving molecule on a metal is assumed not to return. The layer is one packing in a small periodic cell, on an ideal slab, and a missing molecule repeats in every cell. A real layer has a range of gaps, and boundaries and dirt, and can spread aside to make room. A co-reactant can also change it, as by hydrolysing a silane's remaining ligands. So these numbers don't say whether a real film grows. No barrier in a layer has been checked against a measurement. Forty cases on layers were searched again, from another seed and with twice the effort. In r²SCAN+rVV10, 76 bound states moved by 0.06 eV on average (5% of the binding), and three were lower by 0.2 to 0.9 eV. 126 reactions' tops moved by 0.15 eV (13% of their mean distance from the gas's level): 12 were lower by 0.2 to 1.3 eV, and 14 higher by 0.2 to 1.0. So the fastest rate at 250 °C moved over a hundredfold on 17 of 75 faces. Both searches share their potentials and their rules for sites, and can miss the same path. These are calculated steps on ideal slabs, and no forecast of whether or where a film grows, even where the methods agree. A rule that we built on such steps called 22 of 50 published cases of selective deposition rightly (44%), where always saying “no selectivity” gets 25."], "members": [{"member": "Hf(NMe₂)₄ [tetrakis(dimethylamido)hafnium]", "note": "Hf(NMe₂)₄ → C₈H₂₃HfN₄* + H*, by C–H scission. Somewhere on its path other bonds changed too, or an inhibitor was pushed up.", "r²SCAN+rVV10": 0.21, "rev-vdW-DF2": 0.64, "optB88-vdW": 0.5}, {"member": "HfCl₄ [hafnium tetrachloride]", "note": "HfCl₄ → HfCl₃* + Cl*. Somewhere on its path other bonds changed too, or an inhibitor was pushed up.", "r²SCAN+rVV10": -1.08, "rev-vdW-DF2": -0.92, "optB88-vdW": -1.07}, {"member": "MoCl₅ [molybdenum pentachloride]", "note": "MoCl₅ → MoCl₄* + Cl*. Somewhere on its path other bonds changed too, or an inhibitor was pushed up.", "r²SCAN+rVV10": -3.56, "rev-vdW-DF2": -3.15, "optB88-vdW": -3.26}, {"member": "Ru(EtCp)₂ [bis(ethylcyclopentadienyl)ruthenium]", "note": "Ru(EtCp)₂ → Ru(EtCp)* + EtCp*. Its top is a constrained structure, and no saddle. Somewhere on its path other bonds changed too, or an inhibitor was pushed up.", "rev-vdW-DF2": 0.97, "optB88-vdW": 0.74}, {"member": "Ru(tmm)(CO)₃ [tricarbonyl(trimethylenemethane)ruthenium]", "note": "Ru(tmm)(CO)₃ → Ru(tmm)(CO)₂* + CO*.", "r²SCAN+rVV10": -0.9, "rev-vdW-DF2": -0.61, "optB88-vdW": -0.67}]}, {"quantity": "the whole precursor's adsorption energy on the full layer, in eV", "methods_and_checks": ["Plane-wave PAW DFT on slabs in the DFT code. Learned potentials proposed the structures, r²SCAN+rVV10 converged them, and any other method is a single point on those. Energies have no zero-point terms. Each member has the fastest of its searched reactions, by transition-state theory at 250 °C and 10 Pa, so the sort can change along the series. A product can fall back until its by-product leaves, or until a further step uses it up, which is assumed to take a second. An H atom that splits off an arriving molecule on a metal is assumed not to return. The layer is one packing in a small periodic cell, on an ideal slab, and a missing molecule repeats in every cell. A real layer has a range of gaps, and boundaries and dirt, and can spread aside to make room. A co-reactant can also change it, as by hydrolysing a silane's remaining ligands. So these numbers don't say whether a real film grows. No barrier in a layer has been checked against a measurement. Forty cases on layers were searched again, from another seed and with twice the effort. In r²SCAN+rVV10, 76 bound states moved by 0.06 eV on average (5% of the binding), and three were lower by 0.2 to 0.9 eV. 126 reactions' tops moved by 0.15 eV (13% of their mean distance from the gas's level): 12 were lower by 0.2 to 1.3 eV, and 14 higher by 0.2 to 1.0. So the fastest rate at 250 °C moved over a hundredfold on 17 of 75 faces. Both searches share their potentials and their rules for sites, and can miss the same path. These are calculated steps on ideal slabs, and no forecast of whether or where a film grows, even where the methods agree. A rule that we built on such steps called 22 of 50 published cases of selective deposition rightly (44%), where always saying “no selectivity” gets 25."], "members": [{"member": "HfCl₄ [hafnium tetrachloride]", "r²SCAN+rVV10": -1.75, "rev-vdW-DF2": -1.39, "optB88-vdW": -1.49}, {"member": "MoCl₅ [molybdenum pentachloride]", "r²SCAN+rVV10": -4.07, "rev-vdW-DF2": -3.36, "optB88-vdW": -3.49}, {"member": "Ru(EtCp)₂ [bis(ethylcyclopentadienyl)ruthenium]", "r²SCAN+rVV10": -1.16, "rev-vdW-DF2": -1.09, "optB88-vdW": -1.43}, {"member": "Ru(tmm)(CO)₃ [tricarbonyl(trimethylenemethane)ruthenium]", "r²SCAN+rVV10": -1.15, "rev-vdW-DF2": -0.8, "optB88-vdW": -0.86}]}]}